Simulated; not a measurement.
{"material": "I4/mmm Y₂BiO₂(101) on Fm-3m Cs₂ZrCl₆(100)", "family": "metals on semiconductors and insulators", "design": {"substrate": "Cs2ZrCl6", "film": "Y2BiO2", "fit": 1}, "method": "One abrupt interface between two stoichiometric slabs in vacuum, at 0 K, with the film strained to the substrate. Indices are on the axes of each space group's standard setting. Each crystal was relaxed beforehand in r²SCAN+rVV10 in VASP. The learned potential PET-MAD ranked its faces and endings, and with D3 chose the arrangement, and but for magnetic metals and some other magnets set the film's thinning and inner displacements and each slab's far face, which DFT holds as they are. r²SCAN+rVV10 in our DFT code (PAW, 480 eV, dipole correction) relaxed up to 6 Å on each side of the interface, and the same atoms of each slab alone, for up to three pairs of endings. The values are those of the pair with the highest work of separation less the cost of its two cuts, which is the potential's less what the bare slabs gain in DFT. Band edges are those of the unstrained bulk crystals in HSE06, plus any spin–orbit shift from r²SCAN in VASP, lined up by the atoms' potentials in each slab's middle, and followed to the interface along any field there.", "check_against_measurements": {"summary": "The barriers were compared with published measurements on 249 pairs, whatever face was measured and with a pair's two barriers related by its measured gap, and were 0.45 eV off for electrons and 0.53 for holes (root mean square), with the largest misses on wide gaps. Their differences between two substrates under one metal beat predicting none, though for electrons only narrowly without the gaps of over 5 eV, but those between two metals on one substrate didn't: they were 0.44 eV off against 0.38, though 70% of those measured at 0.2 eV or more had the right sign. The works were compared with those of 62 pairs, mostly from liquid drops on ceramics or glass and then raised by 28% (the median by which the solid metals' calculated surface energies exceed their liquids' measured surface tensions), and were 0.76 J/m² too high on average, most of all on nitrides, SiC and diamond, and their differences were worse than predicting none (1.04 against 0.54 J/m²). The dipole is unchecked. Where two metals' barriers were calculated to differ by 0.65 eV or more, the measured difference was typically a third of that, so a ranking of metals is the calculation's, and may not hold in real contacts. The 25 electron barriers that were calculated at 0.6 eV or less, with 1.5 eV or more for holes, were 0.5 eV too low on average. About a fifth of the library was added after this comparison: most of its magnets, ordered alloys and semimetals, every crystal of over 24 atoms, and those with Pr, Nd or a noble gas. Eleven electron barriers with those metals, seven of them Cr's, were then 0.77 eV off, or 0.43 without Cr on BN, which was 2.2 eV too low. Three more were stopped unfinished.", "properties": {"electron barrier": {"bar": "missed, with an error in a change of substrate of 0.63 eV, against a bar of 0.40 and 1.31 for predicting no change", "least_change_taken_as_resolved": "0.65 eV"}, "hole barrier": {"bar": "missed, with an error in a change of substrate of 0.80 eV, against a bar of 0.40 and 1.71 for predicting no change", "least_change_taken_as_resolved": "0.8 eV"}}, "failed": {"a barrier's change between two metals on one substrate": "an error of 0.44 eV, against a bar of 0.40 and 0.38 for predicting no change", "work of separation": "an error in a change of 1.04 J/m², against a bar of 0.45 and 0.54 for predicting no change"}}, "known_limit": "Against measurements of liquid metals on crystals with a gap, this method's works of separation did worse than predicting no change. They are those of ideal, clean faces, and can be many times the measured ones, above all on diamond, SiC and nitrides. Our DFT code often warns that a k-mesh, which is shifted off Γ, lacks the crystal's symmetry. For 107 bulk crystals with that warning, the HSE06 gaps were within 0.1 eV of VASP's. Its effect on the slabs is untested.", "warnings": ["Nothing tests how far the two crystals would react in time, or whether this interface could be grown. Other faces, endings or oxygen contents can give very different values."], "caution": "Some of these results are doubtful; see the notes after them.", "substrate": {"formula": "Cs2ZrCl6", "space_group": "Fm-3m", "lattice_lengths_A": [10.317, 10.317, 10.317], "face": "(100)", "cells_in_the_ending": 1, "outer_planes_before_relaxing": "CsCl, ZrCl₄ at 2.6 Å (the cut goes through a plane of Cs₂Cl₂, and leaves it partly filled, with CsCl)", "on_the_relaxed_bare_face": "each element's outermost atom lies at a depth of 0.0 Å for Cl, 0.2 Å for Cs and 2.5 Å for Zr", "hse06_gap_eV": 4.92, "r2scan_rvv10_gap_without_spin_orbit_coupling_eV": 4.04, "spin_orbit_coupling_included": true, "bare_ionisation_energy_eV": 6.62, "bare_electron_affinity_eV": 1.69}, "film": {"formula": "Y2BiO2", "space_group": "I4/mmm", "lattice_lengths_A": [3.855, 3.855, 13.401], "face": "(101)", "cells_in_the_ending": 1, "outer_planes_before_relaxing": "O, Y at 0.3 Å, Y at 1.5 Å, O at 1.9 Å", "on_the_relaxed_bare_face": "each element's outermost atom lies at a depth of 0.0 Å for O, 0.5 Å for Y and 2.5 Å for Bi", "note": "The lattice lengths are the unstrained crystal's, and the bare levels the strained film's.", "bare_work_function_eV": 2.09}, "fit": "6 cells of Y₂BiO₂(101) on 3 of Cs₂ZrCl₆(100), with [1-1-1] along [011], in 159.7 Å² and 228 atoms; the film is strained by +2.3% and −3.2% in the plane and +0.4% along its normal", "values": {"electron_barrier_eV": 0.34, "hole_barrier_eV": 4.58, "work_of_separation_J_per_m2": 0.36, "shortest_distance_across_A": 2.86, "interface_dipole_eV": 0.05}, "standard_errors": {"electron_barrier_eV": 0.2, "hole_barrier_eV": 0.2, "interface_dipole_eV": 0.2}, "definitions": {"electron_barrier_eV": "The substrate's conduction edge less the Fermi level.", "hole_barrier_eV": "The Fermi level less the substrate's valence edge.", "work_of_separation_J_per_m2": "The energy to part the interface into two relaxed slabs, with the film still strained.", "shortest_distance_across_A": "The shortest distance between an atom of the substrate and one of the film.", "interface_dipole_eV": "How far joining raises the film's levels against the substrate's, from where a common vacuum level puts them.", "standard_errors": "Rough allowances for tied endings, a field in a slab, charge in r²SCAN's bands or a semimetal's gap on the k-mesh. They aren't statistical, and leave out the method's own error."}, "search": ["the learned potential PET-MAD, with D3's dispersion, relaxed 30 placings of 3 pairs of endings, and has a work of separation of 0.51 J/m² for this one", "Cs₂ZrCl₆ ends, before relaxing and in one cell of its face, in CsCl, ZrCl₄ at 2.6 Å (the cut goes through a plane of Cs₂Cl₂, and leaves it partly filled, with CsCl)", "Y₂BiO₂ ends, before relaxing and in one cell of its face, in O, Y at 0.3 Å, Y at 1.5 Å, O at 1.9 Å"], "other_endings": ["in the same DFT with Y₂BiO₂ ending in Y, O at 0.3 Å, Bi at 1.2 Å, O at 2.2 Å, which ranks 0.06 J/m² behind: electron barrier 0.37 eV, hole barrier 4.56 eV, dipole +0.45 eV and work of separation 0.40 J/m², with a bare work function of 2.52 eV for Y₂BiO₂ and Y–Cl nearest across (its joined cell's furthest atom, of Cs, moved 3.08 Å; less sure, for charge in r²SCAN's own bands and a rearranged joined cell)", "in the same DFT with Y₂BiO₂ ending in Bi, O at 0.9 Å, Y at 1.2 Å, Y at 2.5 Å, which ranks 0.13 J/m² behind: electron barrier 1.17 eV, hole barrier 3.76 eV, dipole +0.78 eV and work of separation 0.22 J/m², with a bare work function of 3.64 eV for Y₂BiO₂ and Y–Cl nearest across (its joined cell's furthest atom, of Y, moved 0.98 Å)"], "bonding": "shortest distance across 2.86 Å (Y–Cl, the film's atom first); contacts within 1.17 times their covalent radii and 0.7 Å of both atoms' shortest: Y–Cl 6.3 per nm² at 2.86–3.21 Å, O–Cs 3.1 per nm² at 2.96–3.60 Å", "structure": {"cell_A": [[7.295, 0.0, 0.0], [0.0, 21.886, 0.0], [0.0, 0.0, 50.4]], "symbols": "Cs Cl Zr Cl Cl Cl Cl Cl Cs Cs Cl Zr Cl Cl Cl Cl Cl Cs Cs Cl Zr Cl Cl Cl Cl Cl Cs Cs Cl Zr Cl Cl Cl Cl Cl Cs Cs Cl Zr Cl Cl Cl Cl Cl Cs Cs Cl Zr Cl Cl Cl Cl Cl Cs Cs Cl Zr Cl Cl Cl Cl Cl Cs Cs Cl Zr Cl Cl Cl Cl Cl Cs Cs Cl Zr Cl Cl Cl Cl Cl Cs Cs Cl Zr Cl Cl Cl Cl Cl Cs Cs Cl Zr Cl Cl Cl Cl Cl Cs Cs Cl Zr Cl Cl Cl Cl Cl Cs Bi O Y Y O Bi O Y Y O Bi O Y Y O Bi O Y Y O Bi O Y Y O Bi O Y Y O Bi O Y Y O Bi O Y Y O Bi O Y Y O Bi O Y Y O Bi O Y Y O Bi O Y Y O Bi O Y Y O Bi O Y Y O Bi O Y Y O Bi O Y Y O Bi O Y Y O Bi O Y Y O Bi O Y Y O Bi O Y Y O Bi O Y Y O Bi O Y Y O Bi O Y Y O Bi O Y Y O", "substrate_atoms": 108, "positions_from_the_learned_potential_A": [[3.63, 21.88, 7.72], [3.64, 3.64, 7.48], [3.65, 3.65, 9.97], [1.9, 5.39, 10.0], [5.39, 1.89, 9.99], [1.91, 1.89, 10.0], [5.39, 5.4, 9.99], [3.65, 3.65, 12.45], [0.01, 3.65, 12.57], [3.65, 21.88, 12.63], [7.29, 21.88, 12.73], [0.0, 0.0, 15.21], [5.55, 1.75, 15.21], [1.75, 5.55, 15.21], [5.55, 5.55, 15.21], [1.75, 1.75, 15.21], [0.0, 0.0, 17.68], [3.65, 0.0, 17.79], [7.3, 3.65, 17.79], [3.65, 3.65, 17.89], [3.65, 3.65, 20.37], [1.9, 5.4, 20.37], [5.4, 1.9, 20.37], [1.9, 1.9, 20.37], [5.4, 5.4, 20.37], [3.57, 3.68, 22.87], [0.0, 3.56, 22.76], [3.52, 21.84, 22.69], [7.24, 21.88, 23.49], [6.84, 0.23, 25.92], [4.97, 1.58, 25.15], [1.71, 5.48, 26.74], [5.77, 5.35, 25.25], [0.32, 2.38, 26.97], [5.42, 0.26, 28.16], [4.31, 3.61, 27.64], [3.63, 7.29, 7.72], [3.64, 10.94, 7.48], [3.65, 10.94, 9.97], [1.9, 12.69, 10.0], [5.39, 9.19, 9.99], [1.91, 9.19, 10.0], [5.39, 12.69, 9.99], [3.65, 10.94, 12.45], [0.01, 10.94, 12.57], [3.65, 7.29, 12.63], [7.29, 7.29, 12.73], [0.0, 7.3, 15.21], [5.55, 9.05, 15.21], [1.75, 12.84, 15.21], [5.55, 12.84, 15.21], [1.75, 9.05, 15.21], [0.0, 7.3, 17.68], [3.65, 7.3, 17.79], [-0.0, 10.94, 17.79], [3.65, 10.94, 17.89], [3.65, 10.94, 20.37], [1.9, 12.69, 20.37], [5.4, 9.19, 20.37], [1.9, 9.19, 20.37], [5.4, 12.69, 20.37], [3.7, 10.92, 22.88], [0.04, 11.02, 22.82], [3.93, 7.31, 22.85], [0.71, 7.63, 24.0], [7.19, 7.08, 26.22], [5.34, 8.67, 26.04], [1.88, 12.26, 25.65], [5.86, 13.2, 25.57], [1.45, 8.83, 27.27], [6.34, 6.41, 28.57], [6.53, 11.12, 27.86], [3.63, 14.59, 7.72], [3.64, 18.23, 7.48], [3.65, 18.24, 9.97], [1.9, 19.98, 10.0], [5.39, 16.48, 9.99], [1.91, 16.48, 10.0], [5.39, 19.99, 9.99], [3.65, 18.24, 12.45], [0.01, 18.24, 12.57], [3.65, 14.59, 12.63], [7.29, 14.59, 12.73], [0.0, 14.59, 15.21], [5.55, 16.34, 15.21], [1.75, 20.14, 15.21], [5.55, 20.14, 15.21], [1.75, 16.34, 15.21], [0.0, 14.59, 17.68], [3.65, 14.59, 17.79], [-0.0, 18.24, 17.79], [3.65, 18.24, 17.89], [3.65, 18.24, 20.37], [1.9, 19.99, 20.37], [5.4, 16.49, 20.37], [1.9, 16.49, 20.37], [5.4, 19.99, 20.37], [3.63, 18.24, 22.92], [7.25, 18.36, 22.74], [3.92, 14.55, 22.86], [0.6, 15.05, 23.68], [0.72, 14.36, 26.01], [6.6, 16.19, 26.88], [1.94, 21.57, 26.1], [6.12, 19.76, 26.05], [2.85, 15.59, 26.25], [1.21, 13.76, 28.61], [1.78, 18.53, 27.25], [0.76, 21.32, 42.92], [4.57, 0.38, 42.75], [6.09, 1.9, 42.49], [3.24, 0.8, 41.06], [3.66, 20.53, 40.76], [0.0, 21.57, 39.9], [3.74, 0.63, 38.88], [5.35, 2.12, 38.58], [2.22, 1.13, 37.33], [2.62, 20.85, 37.04], [6.31, 21.83, 36.11], [2.71, 0.92, 35.18], [3.11, 20.64, 34.88], [1.12, 1.43, 33.68], [1.55, 21.17, 33.35], [5.21, 0.16, 32.12], [1.68, 1.24, 31.45], [2.11, 20.99, 31.25], [0.41, 1.64, 29.76], [0.81, 21.36, 29.49], [1.98, 3.08, 42.92], [5.79, 4.03, 42.75], [0.01, 5.55, 42.49], [4.45, 4.44, 41.06], [4.87, 2.29, 40.76], [1.22, 3.33, 39.9], [4.95, 4.28, 38.88], [6.57, 5.77, 38.58], [3.43, 4.78, 37.33], [3.83, 2.61, 37.04], [0.23, 3.59, 36.11], [3.92, 4.57, 35.18], [4.33, 2.41, 34.88], [2.35, 5.1, 33.69], [2.73, 2.93, 33.36], [6.35, 3.73, 31.9], [2.85, 4.91, 31.5], [3.27, 2.76, 31.28], [1.47, 5.35, 29.89], [1.94, 3.22, 29.53], [3.2, 6.73, 42.92], [7.0, 7.67, 42.75], [1.22, 9.19, 42.49], [5.67, 8.09, 41.06], [6.09, 5.94, 40.76], [2.44, 6.98, 39.9], [6.17, 7.93, 38.88], [0.49, 9.42, 38.58], [4.65, 8.43, 37.33], [5.05, 6.26, 37.04], [1.44, 7.24, 36.11], [5.14, 8.22, 35.18], [5.54, 6.05, 34.88], [3.54, 8.7, 33.68], [4.0, 6.55, 33.33], [0.38, 7.64, 32.14], [4.09, 8.52, 31.45], [4.48, 6.37, 31.19], [2.69, 8.95, 29.89], [3.02, 6.81, 29.56], [4.41, 10.38, 42.92], [0.92, 11.32, 42.75], [2.44, 12.84, 42.49], [6.88, 11.74, 41.06], [0.01, 9.58, 40.76], [3.65, 10.62, 39.9], [0.09, 11.57, 38.88], [1.7, 13.07, 38.58], [5.86, 12.07, 37.33], [6.27, 9.91, 37.04], [2.66, 10.88, 36.11], [6.36, 11.87, 35.18], [6.76, 9.7, 34.88], [4.78, 12.41, 33.71], [5.13, 10.24, 33.36], [1.45, 11.1, 32.05], [5.24, 12.22, 31.49], [5.61, 10.07, 31.28], [3.73, 12.71, 30.04], [4.15, 10.58, 29.55], [5.63, 14.02, 42.92], [2.14, 14.97, 42.75], [3.66, 16.49, 42.49], [0.8, 15.39, 41.06], [1.23, 13.23, 40.76], [4.87, 14.27, 39.9], [1.31, 15.22, 38.88], [2.92, 16.71, 38.58], [7.08, 15.72, 37.33], [0.19, 13.56, 37.04], [3.88, 14.53, 36.11], [0.28, 15.52, 35.18], [0.68, 13.35, 34.88], [6.02, 16.01, 33.64], [6.45, 13.87, 33.3], [2.9, 15.06, 32.16], [6.61, 15.82, 31.36], [6.87, 13.65, 31.15], [5.29, 16.28, 29.77], [5.32, 14.1, 29.52], [6.84, 17.67, 42.92], [3.36, 18.62, 42.75], [4.87, 20.14, 42.49], [2.02, 19.04, 41.06], [2.44, 16.88, 40.76], [6.08, 17.92, 39.9], [2.52, 18.87, 38.88], [4.14, 20.36, 38.58], [1.0, 19.37, 37.33], [1.4, 17.2, 37.04], [5.09, 18.18, 36.11], [1.49, 19.16, 35.18], [1.89, 17.0, 34.88], [7.22, 19.69, 33.69], [0.32, 17.52, 33.32], [4.05, 18.46, 31.99], [0.48, 19.52, 31.49], [0.87, 17.38, 31.23], [6.43, 20.02, 29.9], [6.81, 17.9, 29.49]], "relaxed_positions_A": [[3.63, 21.88, 7.72], [3.64, 3.64, 7.48], [3.65, 3.65, 9.97], [1.9, 5.39, 10.0], [5.39, 1.89, 9.99], [1.91, 1.89, 10.0], [5.39, 5.4, 9.99], [3.65, 3.65, 12.45], [0.01, 3.65, 12.57], [3.65, 21.88, 12.63], [7.29, 21.88, 12.73], [0.0, 0.0, 15.21], [5.55, 1.75, 15.21], [1.75, 5.55, 15.21], [5.55, 5.55, 15.21], [1.75, 1.75, 15.21], [0.0, 0.0, 17.68], [3.65, 0.0, 17.79], [7.3, 3.65, 17.79], [3.65, 3.65, 17.89], [3.65, 3.65, 20.37], [1.9, 5.4, 20.37], [5.4, 1.9, 20.37], [1.9, 1.9, 20.37], [5.4, 5.4, 20.37], [3.57, 3.68, 22.86], [0.01, 3.52, 22.85], [3.48, 21.81, 22.75], [7.23, 21.79, 23.47], [6.87, 0.18, 25.94], [5.05, 1.59, 25.08], [1.69, 5.49, 26.7], [5.74, 5.35, 25.2], [0.38, 2.35, 26.95], [5.4, 0.25, 28.12], [4.27, 3.56, 27.56], [3.63, 7.29, 7.72], [3.64, 10.94, 7.48], [3.65, 10.94, 9.97], [1.9, 12.69, 10.0], [5.39, 9.19, 9.99], [1.91, 9.19, 10.0], [5.39, 12.69, 9.99], [3.65, 10.94, 12.45], [0.01, 10.94, 12.57], [3.65, 7.29, 12.63], [7.29, 7.29, 12.73], [0.0, 7.3, 15.21], [5.55, 9.05, 15.21], [1.75, 12.84, 15.21], [5.55, 12.84, 15.21], [1.75, 9.05, 15.21], [0.0, 7.3, 17.68], [3.65, 7.3, 17.79], [0.0, 10.94, 17.79], [3.65, 10.94, 17.89], [3.65, 10.94, 20.37], [1.9, 12.69, 20.37], [5.4, 9.19, 20.37], [1.9, 9.19, 20.37], [5.4, 12.69, 20.37], [3.7, 10.92, 22.86], [0.03, 11.02, 22.92], [3.92, 7.31, 22.93], [0.66, 7.63, 23.93], [7.16, 7.09, 26.2], [5.31, 8.7, 25.97], [1.93, 12.29, 25.61], [5.86, 13.2, 25.49], [1.41, 8.84, 27.27], [6.3, 6.41, 28.53], [6.48, 11.15, 27.82], [3.63, 14.59, 7.72], [3.64, 18.23, 7.48], [3.65, 18.24, 9.97], [1.9, 19.98, 10.0], [5.39, 16.48, 9.99], [1.91, 16.48, 10.0], [5.39, 19.99, 9.99], [3.65, 18.24, 12.45], [0.01, 18.24, 12.57], [3.65, 14.59, 12.63], [7.29, 14.59, 12.73], [0.0, 14.59, 15.21], [5.55, 16.34, 15.21], [1.75, 20.14, 15.21], [5.55, 20.14, 15.21], [1.75, 16.34, 15.21], [0.0, 14.59, 17.68], [3.65, 14.59, 17.79], [0.0, 18.24, 17.79], [3.65, 18.24, 17.89], [3.65, 18.24, 20.37], [1.9, 19.99, 20.37], [5.4, 16.49, 20.37], [1.9, 16.49, 20.37], [5.4, 19.99, 20.37], [3.64, 18.24, 22.9], [7.27, 18.33, 22.86], [3.94, 14.58, 22.96], [0.59, 15.04, 23.63], [0.74, 14.38, 26.01], [6.59, 16.21, 26.89], [2.0, 21.55, 26.06], [6.22, 19.69, 26.14], [2.86, 15.67, 26.2], [1.24, 13.77, 28.58], [1.97, 18.59, 27.48], [0.75, 21.34, 42.9], [4.56, 0.4, 42.73], [6.07, 1.92, 42.47], [3.22, 0.81, 41.04], [3.64, 20.54, 40.73], [-0.01, 21.58, 39.88], [3.72, 0.65, 38.86], [5.34, 2.14, 38.55], [2.2, 1.15, 37.31], [2.6, 20.87, 37.02], [6.29, 21.84, 36.09], [2.69, 0.94, 35.15], [3.1, 20.66, 34.86], [1.11, 1.45, 33.65], [1.55, 21.18, 33.33], [5.21, 0.24, 32.03], [1.67, 1.26, 31.43], [2.1, 21.01, 31.22], [0.41, 1.66, 29.73], [0.81, 21.38, 29.45], [1.97, 3.1, 42.9], [5.77, 4.04, 42.73], [-0.01, 5.56, 42.47], [4.44, 4.46, 41.04], [4.86, 2.31, 40.73], [1.21, 3.35, 39.88], [4.94, 4.3, 38.86], [6.55, 5.79, 38.55], [3.42, 4.8, 37.31], [3.82, 2.63, 37.02], [0.21, 3.6, 36.09], [3.91, 4.59, 35.15], [4.31, 2.42, 34.86], [2.34, 5.12, 33.66], [2.72, 2.95, 33.34], [6.37, 3.82, 31.89], [2.83, 4.93, 31.46], [3.25, 2.79, 31.25], [1.46, 5.37, 29.83], [1.93, 3.23, 29.51], [3.18, 6.75, 42.9], [6.99, 7.69, 42.73], [1.21, 9.21, 42.47], [5.65, 8.11, 41.04], [6.08, 5.95, 40.73], [2.42, 6.99, 39.88], [6.15, 7.94, 38.86], [0.47, 9.44, 38.55], [4.63, 8.44, 37.31], [5.04, 6.28, 37.02], [1.43, 7.25, 36.09], [5.12, 8.24, 35.15], [5.53, 6.07, 34.86], [3.53, 8.72, 33.66], [3.98, 6.58, 33.3], [0.33, 7.6, 32.06], [4.06, 8.55, 31.44], [4.46, 6.4, 31.16], [2.67, 8.98, 29.85], [3.0, 6.85, 29.53], [4.4, 10.39, 42.9], [0.91, 11.34, 42.73], [2.42, 12.86, 42.47], [6.87, 11.76, 41.04], [-0.0, 9.6, 40.73], [3.64, 10.64, 39.88], [0.07, 11.59, 38.86], [1.69, 13.08, 38.55], [5.85, 12.09, 37.31], [6.25, 9.93, 37.02], [2.64, 10.9, 36.09], [6.34, 11.89, 35.15], [6.74, 9.72, 34.86], [4.77, 12.43, 33.68], [5.12, 10.25, 33.34], [1.44, 11.13, 32.02], [5.23, 12.23, 31.47], [5.59, 10.08, 31.26], [3.74, 12.73, 30.0], [4.13, 10.59, 29.53], [5.61, 14.04, 42.9], [2.12, 14.99, 42.73], [3.64, 16.51, 42.47], [0.79, 15.41, 41.04], [1.21, 13.25, 40.73], [4.85, 14.29, 39.88], [1.29, 15.24, 38.86], [2.9, 16.73, 38.55], [7.06, 15.74, 37.31], [0.17, 13.57, 37.02], [3.86, 14.55, 36.09], [0.26, 15.53, 35.15], [0.66, 13.37, 34.86], [6.0, 16.02, 33.61], [6.42, 13.89, 33.28], [2.84, 14.98, 32.12], [6.59, 15.84, 31.33], [6.87, 13.67, 31.13], [5.37, 16.28, 29.65], [5.34, 14.1, 29.48], [6.83, 17.69, 42.9], [3.34, 18.63, 42.73], [4.86, 20.16, 42.47], [2.01, 19.05, 41.04], [2.43, 16.9, 40.73], [6.07, 17.94, 39.88], [2.51, 18.89, 38.86], [4.12, 20.38, 38.55], [0.98, 19.39, 37.31], [1.39, 17.22, 37.02], [5.08, 18.2, 36.09], [1.48, 19.18, 35.15], [1.88, 17.01, 34.86], [7.2, 19.72, 33.66], [0.29, 17.54, 33.31], [4.01, 18.47, 31.7], [0.46, 19.54, 31.48], [0.86, 17.39, 31.23], [6.44, 20.01, 29.85], [6.87, 17.91, 29.45]], "largest_force_eV_per_A": 0.048}, "notes_on_the_results": {"warnings": ["Cs₂ZrCl₆'s bare levels, and so the dipole, are those of its partly filled plane, and may be far from a real surface's. So may the line-up, where the crystals hardly bond.", "The Fermi level has reached r²SCAN's own conduction band, whose carriers hold it back, so the barriers are less sure. The edges are read just behind the relaxed atoms.", "The joined cell has rearranged, moving an atom of Cs in Cs₂ZrCl₆ by 3.1 Å, and another search could end elsewhere."]}, "run_times": ["structure search with the learned potential PET-MAD and D3 (228 atoms): 327 s on 16 vCPUs (Intel Xeon).", "r²SCAN+rVV10 potentials and edges of a bulk crystal in our DFT code (9 atoms): 8 s on 16 vCPUs (AMD EPYC).", "HSE06 band edges of a bulk crystal in our DFT code (9 atoms): 10 s on 16 vCPUs (AMD EPYC).", "r²SCAN+rVV10 relaxation of a slab in our DFT code, 7 runs (108 to 228 atoms): 58 to 2,652 s each on 16 vCPUs (Intel Xeon).", "r²SCAN+rVV10 single point of a slab in our DFT code, 3 runs (228 atoms): 330 to 810 s each on 60 vCPUs (AMD EPYC, Intel Xeon).", "r²SCAN+rVV10 single point of a slab in our DFT code, 4 runs (108 to 120 atoms): 197 to 462 s each on 16 vCPUs (Intel Xeon)."]}